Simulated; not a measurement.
{"series": "On the (100) face of a rock-salt oxide, a metal atom takes 2 Cl and then 1 PMe₃", "what_changes": "the compound", "about": "These values are gathered from the members' own records, and the series may have further members that aren't given here. A pair of members is compared in the methods that have both. The methods disagree on it if two put it in opposite orders, each by more than any stated margin, and it's otherwise too close to tell if one is within that margin. Signs are counted likewise. A percentage is null where the mean size is within the margin. Agreement between methods doesn't show that they're right.", "quantities": [{"quantity": "the energy to take up the last ligand, in eV", "methods_and_checks": ["A model of a step in thermal atomic layer etching. Materials and reagents are varied systematically, so this pair needn't be a known or workable etch. Each value is the energy of its equation's right side less the left, so a large positive one is a very unfavourable step. What isn't in square brackets is a gas. Each gas is the one written molecule, though some would condense or form dimers, as those of Al and Ga do strongly. Plane-wave PAW DFT, with no zero-point terms. Learned potentials proposed the structures, r²SCAN+rVV10 converged them, and any other method is a single point on those. RPBE has no dispersion term, so can put a state that dispersion binds, as it does a large adsorbed molecule, far too high. This sort of step hasn't been checked against measurements on surfaces. With two or more ligands on the atom, one search alone can miss a far lower form. "], "members": [{"member": "CoO", "note": "[Co with 2 Cl, 2 H] + PMe₃ → [Co with 2 Cl and 1 PMe₃, 2 H]. PMe₃ is trimethylphosphine. HSE06-D3(BJ) and rev-vdW-DF2 are less sure here. Its own record lists a doubt.", "r²SCAN+rVV10": -1.46, "HSE06-D3(BJ)": -1.12, "rev-vdW-DF2": -1.53, "RPBE": -0.45}, {"member": "MgO", "note": "[Mg with 2 Cl, 2 H] + PMe₃ → [Mg with 2 Cl and 1 PMe₃, 2 H]. PMe₃ is trimethylphosphine. By a learned potential, the surface with 2 Cl and 1 PMe₃ on its Mg atom and 2 H on its O atoms is metastable by about 0.4 eV.", "r²SCAN+rVV10": -0.89, "HSE06-D3(BJ)": -1.1, "rev-vdW-DF2": -0.74, "RPBE": 0.1, "ωB97M-V": -0.91}, {"member": "NiO", "note": "[Ni with 2 Cl, 2 H] + PMe₃ → [Ni with 2 Cl and 1 PMe₃, 2 H]. PMe₃ is trimethylphosphine. HSE06-D3(BJ) is less sure here. Its own record lists a doubt.", "r²SCAN+rVV10": -1.7, "HSE06-D3(BJ)": -1.58, "rev-vdW-DF2": -1.66, "RPBE": -0.52, "ωB97M-V": -1.47}], "agreement": {"margin": 0.03, "all methods but RPBE": {"on_each_member's_sign": {"agree": 3, "disagree": 0}, "on_each_pair's_order": {"agree": 2, "disagree": 0, "too_close_to_tell": 1}}, "all methods": {"on_each_member's_sign": {"agree": 2, "disagree": 1}, "on_each_pair's_order": {"agree": 2, "disagree": 0, "too_close_to_tell": 1}}, "HSE06-D3(BJ) against r²SCAN+rVV10": {"on_each_member's_sign": {"agree": 3, "disagree": 0}, "on_each_pair's_order": {"agree": 2, "disagree": 0, "too_close_to_tell": 1}, "mean_difference": 0.0833, "mean_absolute_difference_as_percent_of_the_mean_size": 16.5, "mean_absolute_difference_in_changes_between_members_as_percent_of_their_mean_size": 67.9}, "rev-vdW-DF2 against r²SCAN+rVV10": {"on_each_member's_sign": {"agree": 3, "disagree": 0}, "on_each_pair's_order": {"agree": 3, "disagree": 0}, "mean_difference": 0.04, "mean_absolute_difference_as_percent_of_the_mean_size": 6.4, "mean_absolute_difference_in_changes_between_members_as_percent_of_their_mean_size": 27.2}, "ωB97M-V against r²SCAN+rVV10": {"on_each_member's_sign": {"agree": 2, "disagree": 0}, "on_each_pair's_order": {"agree": 1, "disagree": 0}, "mean_difference": 0.105, "mean_absolute_difference_as_percent_of_the_mean_size": 9.7, "mean_absolute_difference_in_changes_between_members_as_percent_of_their_mean_size": 30.9}, "RPBE against r²SCAN+rVV10": {"on_each_member's_sign": {"agree": 2, "disagree": 1}, "on_each_pair's_order": {"agree": 3, "disagree": 0}, "mean_difference": 1.06, "mean_absolute_difference_as_percent_of_the_mean_size": 78.5, "mean_absolute_difference_in_changes_between_members_as_percent_of_their_mean_size": 23.5}}}, {"quantity": "the energy for the atom to leave with its ligands, in eV", "methods_and_checks": ["A model of a step in thermal atomic layer etching. Materials and reagents are varied systematically, so this pair needn't be a known or workable etch. Each value is the energy of its equation's right side less the left, so a large positive one is a very unfavourable step. What isn't in square brackets is a gas. Each gas is the one written molecule, though some would condense or form dimers, as those of Al and Ga do strongly. Plane-wave PAW DFT, with no zero-point terms. Learned potentials proposed the structures, r²SCAN+rVV10 converged them, and any other method is a single point on those. RPBE has no dispersion term, so can put a state that dispersion binds, as it does a large adsorbed molecule, far too high. This sort of step hasn't been checked against measurements on surfaces. With two or more ligands on the atom, one search alone can miss a far lower form. "], "members": [{"member": "CoO", "note": "[Co with 2 Cl and 1 PMe₃, 2 H] → [vacancy, 2 H] + CoCl₂(PMe₃). In r²SCAN+rVV10 another spin of CoCl₂(PMe₃) lies within 0.3 eV, which the other methods didn't calculate and may prefer. HSE06-D3(BJ) and rev-vdW-DF2 are less sure here. Its own record lists a doubt.", "r²SCAN+rVV10": 3.24, "HSE06-D3(BJ)": 3.14, "rev-vdW-DF2": 2.96, "RPBE": 0.96}, {"member": "MgO", "note": "[Mg with 2 Cl and 1 PMe₃, 2 H] → [vacancy, 2 H] + MgCl₂(PMe₃). By a learned potential, the surface with 2 Cl and 1 PMe₃ on its Mg atom and 2 H on its O atoms is metastable by about 0.4 eV.", "r²SCAN+rVV10": 3.13, "HSE06-D3(BJ)": 3.72, "rev-vdW-DF2": 2.7, "RPBE": 1.16, "ωB97M-V": 3.15}, {"member": "NiO", "note": "[Ni with 2 Cl and 1 PMe₃, 2 H] → [vacancy, 2 H] + NiCl₂(PMe₃). In r²SCAN+rVV10 another spin of NiCl₂(PMe₃) lies within 0.3 eV, which the other methods didn't calculate and may prefer. The Ni ion's spin changes, on which methods differ much. HSE06-D3(BJ) is less sure here. Its own record lists a doubt.", "r²SCAN+rVV10": 3.17, "HSE06-D3(BJ)": 3.44, "rev-vdW-DF2": 2.21, "RPBE": 0.49, "ωB97M-V": 3.24}], "agreement": {"margin": 0.03, "all methods but RPBE": {"on_each_member's_sign": {"agree": 3, "disagree": 0}, "on_each_pair's_order": {"agree": 0, "disagree": 3}}, "all methods": {"on_each_member's_sign": {"agree": 3, "disagree": 0}, "on_each_pair's_order": {"agree": 0, "disagree": 3}}, "HSE06-D3(BJ) against r²SCAN+rVV10": {"on_each_member's_sign": {"agree": 3, "disagree": 0}, "on_each_pair's_order": {"agree": 0, "disagree": 3}, "mean_difference": 0.253, "mean_absolute_difference_as_percent_of_the_mean_size": 10.1, "mean_absolute_difference_in_changes_between_members_as_percent_of_their_mean_size": 627.3}, "rev-vdW-DF2 against r²SCAN+rVV10": {"on_each_member's_sign": {"agree": 3, "disagree": 0}, "on_each_pair's_order": {"agree": 2, "disagree": 1}, "mean_difference": -0.557, "mean_absolute_difference_as_percent_of_the_mean_size": 17.5, "mean_absolute_difference_in_changes_between_members_as_percent_of_their_mean_size": 618.2}, "ωB97M-V against r²SCAN+rVV10": {"on_each_member's_sign": {"agree": 2, "disagree": 0}, "on_each_pair's_order": {"agree": 1, "disagree": 0}, "mean_difference": 0.045, "mean_absolute_difference_as_percent_of_the_mean_size": 1.4, "mean_absolute_difference_in_changes_between_members_as_percent_of_their_mean_size": 125.0}, "RPBE against r²SCAN+rVV10": {"on_each_member's_sign": {"agree": 3, "disagree": 0}, "on_each_pair's_order": {"agree": 1, "disagree": 2}, "mean_difference": -2.31, "mean_absolute_difference_as_percent_of_the_mean_size": 72.6, "mean_absolute_difference_in_changes_between_members_as_percent_of_their_mean_size": 645.5}}}, {"quantity": "the energy of the whole removal from this site, in eV", "methods_and_checks": ["A model of a step in thermal atomic layer etching. Materials and reagents are varied systematically, so this pair needn't be a known or workable etch. Each value is the energy of its equation's right side less the left, so a large positive one is a very unfavourable step. What isn't in square brackets is a gas. Each gas is the one written molecule, though some would condense or form dimers, as those of Al and Ga do strongly. Plane-wave PAW DFT, with no zero-point terms. Learned potentials proposed the structures, r²SCAN+rVV10 converged them, and any other method is a single point on those. RPBE has no dispersion term, so can put a state that dispersion binds, as it does a large adsorbed molecule, far too high. This sort of step hasn't been checked against measurements on surfaces. With two or more ligands on the atom, one search alone can miss a far lower form. "], "members": [{"member": "CoO", "note": "[surface] + 2 HCl + PMe₃ → [vacancy, 2 H] + CoCl₂(PMe₃). In r²SCAN+rVV10 another spin of CoCl₂(PMe₃) lies within 0.3 eV, which the other methods didn't calculate and may prefer. HSE06-D3(BJ) and rev-vdW-DF2 are less sure here. Its own record lists a doubt.", "r²SCAN+rVV10": -1.46, "HSE06-D3(BJ)": -1.17, "rev-vdW-DF2": -2.01, "RPBE": -1.82}, {"member": "MgO", "note": "[surface] + 2 HCl + PMe₃ → [vacancy, 2 H] + MgCl₂(PMe₃).", "r²SCAN+rVV10": -0.13, "HSE06-D3(BJ)": 0.06, "rev-vdW-DF2": -0.02, "RPBE": -0.08, "ωB97M-V": -0.01}, {"member": "NiO", "note": "[surface] + 2 HCl + PMe₃ → [vacancy, 2 H] + NiCl₂(PMe₃). In r²SCAN+rVV10 another spin of NiCl₂(PMe₃) lies within 0.3 eV, which the other methods didn't calculate and may prefer. The Ni ion's spin changes, on which methods differ much. HSE06-D3(BJ) is less sure here. Its own record lists a doubt.", "r²SCAN+rVV10": -1.04, "HSE06-D3(BJ)": -0.68, "rev-vdW-DF2": -1.76, "RPBE": -1.45, "ωB97M-V": -0.48}], "agreement": {"margin": 0.03, "all methods but RPBE": {"on_each_member's_sign": {"agree": 2, "disagree": 1}, "on_each_pair's_order": {"agree": 3, "disagree": 0}}, "all methods": {"on_each_member's_sign": {"agree": 2, "disagree": 1}, "on_each_pair's_order": {"agree": 3, "disagree": 0}}, "HSE06-D3(BJ) against r²SCAN+rVV10": {"on_each_member's_sign": {"agree": 2, "disagree": 1}, "on_each_pair's_order": {"agree": 3, "disagree": 0}, "mean_difference": 0.28, "mean_absolute_difference_as_percent_of_the_mean_size": 31.9, "mean_absolute_difference_in_changes_between_members_as_percent_of_their_mean_size": 12.8}, "rev-vdW-DF2 against r²SCAN+rVV10": {"on_each_member's_sign": {"agree": 2, "disagree": 0, "too_close_to_tell": 1}, "on_each_pair's_order": {"agree": 3, "disagree": 0}, "mean_difference": -0.387, "mean_absolute_difference_as_percent_of_the_mean_size": 52.5, "mean_absolute_difference_in_changes_between_members_as_percent_of_their_mean_size": 62.4}, "ωB97M-V against r²SCAN+rVV10": {"on_each_member's_sign": {"agree": 1, "disagree": 0, "too_close_to_tell": 1}, "on_each_pair's_order": {"agree": 1, "disagree": 0}, "mean_difference": 0.34, "mean_absolute_difference_as_percent_of_the_mean_size": 58.1, "mean_absolute_difference_in_changes_between_members_as_percent_of_their_mean_size": 48.4}, "RPBE against r²SCAN+rVV10": {"on_each_member's_sign": {"agree": 3, "disagree": 0}, "on_each_pair's_order": {"agree": 3, "disagree": 0}, "mean_difference": -0.24, "mean_absolute_difference_as_percent_of_the_mean_size": 31.2, "mean_absolute_difference_in_changes_between_members_as_percent_of_their_mean_size": 34.6}}}, {"quantity": "the energy of the whole removal from the bulk crystal, in eV", "methods_and_checks": ["A model of a step in thermal atomic layer etching. Materials and reagents are varied systematically, so this pair needn't be a known or workable etch. Each value is the energy of its equation's right side less the left, so a large positive one is a very unfavourable step. What isn't in square brackets is a gas. Each gas is the one written molecule, though some would condense or form dimers, as those of Al and Ga do strongly. Plane-wave PAW DFT, with no zero-point terms. Learned potentials proposed the structures, r²SCAN+rVV10 converged them, and any other method is a single point on those. RPBE has no dispersion term, so can put a state that dispersion binds, as it does a large adsorbed molecule, far too high. This sort of step hasn't been checked against measurements on surfaces. With two or more ligands on the atom, one search alone can miss a far lower form. "], "members": [{"member": "CoO", "note": "[Co's share of the crystal] + 2 HCl + PMe₃ → CoCl₂(PMe₃) + H₂O. In r²SCAN+rVV10 another spin of CoCl₂(PMe₃) lies within 0.3 eV, which the other methods didn't calculate and may prefer. Its own record lists a doubt.", "r²SCAN+rVV10": -0.8, "HSE06-D3(BJ)": -0.87, "rev-vdW-DF2": -1.01, "RPBE": -1.62}, {"member": "MgO", "note": "[Mg's share of the crystal] + 2 HCl + PMe₃ → MgCl₂(PMe₃) + H₂O.", "r²SCAN+rVV10": 0.32, "HSE06-D3(BJ)": 0.42, "rev-vdW-DF2": 0.24, "RPBE": -0.3, "ωB97M-V": 0.37}, {"member": "NiO", "note": "[Ni's share of the crystal] + 2 HCl + PMe₃ → NiCl₂(PMe₃) + H₂O. In r²SCAN+rVV10 another spin of NiCl₂(PMe₃) lies within 0.3 eV, which the other methods didn't calculate and may prefer. The Ni ion's spin changes, on which methods differ much. Its own record lists a doubt.", "r²SCAN+rVV10": -0.62, "HSE06-D3(BJ)": -0.48, "rev-vdW-DF2": -1.43, "RPBE": -1.75, "ωB97M-V": -0.23}], "agreement": {"margin": 0.03, "all methods but RPBE": {"on_each_member's_sign": {"agree": 3, "disagree": 0}, "on_each_pair's_order": {"agree": 2, "disagree": 1}}, "all methods": {"on_each_member's_sign": {"agree": 2, "disagree": 1}, "on_each_pair's_order": {"agree": 2, "disagree": 1}}, "HSE06-D3(BJ) against r²SCAN+rVV10": {"on_each_member's_sign": {"agree": 3, "disagree": 0}, "on_each_pair's_order": {"agree": 3, "disagree": 0}, "mean_difference": 0.0567, "mean_absolute_difference_as_percent_of_the_mean_size": 17.8, "mean_absolute_difference_in_changes_between_members_as_percent_of_their_mean_size": 18.7}, "rev-vdW-DF2 against r²SCAN+rVV10": {"on_each_member's_sign": {"agree": 3, "disagree": 0}, "on_each_pair's_order": {"agree": 2, "disagree": 1}, "mean_difference": -0.367, "mean_absolute_difference_as_percent_of_the_mean_size": 63.2, "mean_absolute_difference_in_changes_between_members_as_percent_of_their_mean_size": 65.2}, "ωB97M-V against r²SCAN+rVV10": {"on_each_member's_sign": {"agree": 2, "disagree": 0}, "on_each_pair's_order": {"agree": 1, "disagree": 0}, "mean_difference": 0.22, "mean_absolute_difference_as_percent_of_the_mean_size": 46.8, "mean_absolute_difference_in_changes_between_members_as_percent_of_their_mean_size": 36.2}, "RPBE against r²SCAN+rVV10": {"on_each_member's_sign": {"agree": 2, "disagree": 1}, "on_each_pair's_order": {"agree": 2, "disagree": 1}, "mean_difference": -0.857, "mean_absolute_difference_as_percent_of_the_mean_size": 147.7, "mean_absolute_difference_in_changes_between_members_as_percent_of_their_mean_size": 45.5}}}]}